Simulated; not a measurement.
{"property": "local vibrational modes of a defect", "host": "silicon", "formula": "Si", "defect": "Pt on a site of Si paired with an interstitial O", "symbol": "Pt_Si–O_i", "charge": "+1", "space_group_of_the_host": "Fd-3m", "series": ["Local modes of an interstitial O paired with another defect, in silicon", "Local modes of Pt_Si–O_i in silicon, by charge", "Local modes of Pt_Si–O_i(+1) across hosts"], "method": "Every value is calculated by DFT, and not measured, in the plane-wave PAW program VASP 6.6.1, and is in the meta-GGA r²SCAN unless it's under another method's name. The cell has 216 sites, on the lattice of r²SCAN in our DFT code, with one mean-value k-point, a cutoff of 500 eV and the PAW files O_GW_new, Pt_sv_GW and Si. Its charge has a uniform background, and its forces no correction for that. Each run began with a rough one in PBEsol, from neutral atoms, whose mismatch in charge can set off a BRMIX warning there. The form and spin that it starts from were the lowest at this charge in HSE06, in a search of many sites, shapes and spins in our DFT code, on an earlier build, in which this charge is stable for some Fermi levels. That leaves out states whose carrier spreads into the host's bands. Such a search misses a lower form in about 4% of cases. r²SCAN relaxed that start, and moved the light atom (O#1) by ±0.02 Å along three axes. The other force constants began as the perfect supercell's in r²SCAN, with guessed springs for new bonds. Those that a local mode needs were then calculated, by further moves along it, until at least 95% of it lay along calculated moves. That analysis is by our own code. To compare methods, r²SCAN, the screened hybrid HSE06 and the GGAs PBEsol and RPBE were each set to relax the defect in a cell of 64 sites with one k-point, and to move it there along the highest of those modes, up to three (only the highest of a degenerate set), allowing for a small change in their shape. All keep that one lattice. Each method's own would change its values. There is no dispersion term, spin–orbit coupling, temperature or zero-point expansion of the lattice.", "lab_check": "For modes of heavier atoms, r²SCAN passed a check against 45 measured lines in semiconductors, with none in an oxide. It found no mode for one. Its harmonic values of the rest were 2.0% off on average and 9% at worst, and its changes between defects in one host were 8% off, with the right sign in 269 of the 270 that were over 3%. HSE06 was about 2% off, and PBEsol and RPBE 3 to 4% too low. Over both H and heavier atoms, 45 isotope shifts were 4.6% off. Most of the measured lines were read in abstracts, reviews and tables, and no mode in a gap of the host's bands was among them.", "known_error": "In four defects in silicon, a 2×2×2 k-mesh changed the local modes in this cell by at most 1.3%. But it changed the two of H beside Pt by 6% and 25%, and H beside Ag didn't converge on it, so a defect with a deep level and a soft bond can be much further off. Harder PAW files at 950 eV changed 115 defects' modes by 0.5% on average and 7% at most. Moving every atom changed three defects' by at most 0.2%. A mode near a band's edge can count as local in one cell and not in another, and one can be missed if it's weakly localised, above all in a gap, or if it lies mostly on a displaced neighbour. Under 1,000 cm⁻¹ HSE06's values, which come from its forces, are now and then rough. ", "definitions": "A local mode here lies outside the perfect crystal's phonon bands (over 1% above their top, or in a gap and 2.5% clear of them), and has at least 30% of its kinetic energy on the light atoms and their neighbours. The defect's other atoms may have modes of their own, which are given apart, and only where they were calculated and lie over 2% above the bands. The point group is that of the atoms within about 3 Å of the defect, to 0.05 Å. Modes that it makes degenerate are given as one, at their mean, since the cell's shape and its k-points can split them, and can lower the point group too. Wavenumbers are harmonic unless they're called anharmonic, and are for each element's commonest isotope. Whether a mode shows in infrared absorption or Raman scattering isn't calculated. A light atom's force constants and own wavenumbers are with every other atom held, along its three principal axes, and aren't lines of a spectrum. Its quartiles are those of the wavenumbers among which its kinetic energy along that axis is shared once all atoms move. Inside the host's bands these are rough, since they rest mostly on the perfect crystal's force constants, and are no sharp lines. A small v is a vacancy.", "notes": ["In the search this charge was stable over less than 0.15 eV of Fermi levels in HSE06 and not stable in r²SCAN, so it may not occur in equilibrium.", "In the run with a net spin of 3 μB the energy stopped changing before the density was self-consistent, so that energy is rough."], "structure_in_r²SCAN": {"shape": "One O lies between the sites, with 2 Si at 1.61 to 1.62 Å. One Pt lies on a 4-fold site of Si, with 4 Si at 2.32 to 2.37 Å and 1 O at 2.98 Å. Those two atoms are 2.98 Å apart. Of the host's other atoms, these have drawn apart: Si–Si from 2.36 to 3.22 Å.", "point_group": "Cs", "atoms_Å": {"O#1": "0.000 0.000 0.000", "Si#2": "-0.871 -0.876 -1.034", "Si#3": "0.991 0.986 0.825", "Pt#4": "-2.066 -2.071 0.568"}, "largest_force_left_eV/Å": 0.006}, "electrons_in_r²SCAN": {"net_spin_μB": 1, "moments_in_the_atoms'_spheres_μB": {"Pt#4": 0.06}, "least_gap_within_one_spin_at_the_k_point_eV": 0.39, "energies_of_other_net_spins_above_it_unrelaxed_with_64_sites_and_one_k_point_eV": {"3 μB": 1.06}}, "top_of_the_host's_phonon_bands_in_r²SCAN": "519 cm⁻¹, from the force constants of a perfect cell of 216 sites.", "local_modes": [{"r²SCAN_wavenumber_cm⁻¹": 1122, "degeneracy": 1, "lies": "116% above the host's phonon bands", "motion": "O#1 moves to and fro between Si#2 and Si#3, lengthening one distance as it shortens the other: an asymmetric stretch.", "shares_of_its_kinetic_energy": {"O#1": 0.81, "Si#2": 0.1, "Si#3": 0.09}, "moves_for_a_longest_of_1": {"O#1": "0.58 0.58 0.58", "Si#2": "-0.14 -0.14 -0.18", "Si#3": "-0.15 -0.15 -0.13"}, "changes_of_bonds_with_those_moves": {"O#1–Si#2": 1.27, "O#1–Si#3": -1.25}, "direction_of_O#1's_move": "0° from a ⟨111⟩ direction", "isotopes_in_r²SCAN": [{"change": "¹⁸O in place of ¹⁶O at O#1", "wavenumber_cm⁻¹": 1070, "shift_cm⁻¹": -51.5}], "by_method_with_64_sites_and_one_k_point_cm⁻¹": {"r²SCAN": 1124, "HSE06": 1130, "PBEsol": 1087, "RPBE": 1075}, "methods'_range_as_%_of_their_mean": 5.0}, {"r²SCAN_wavenumber_cm⁻¹": 608, "degeneracy": 1, "lies": "17% above the host's phonon bands", "motion": "It's mostly a motion of other atoms, with under a tenth of its kinetic energy on O#1.", "shares_of_its_kinetic_energy": {"Si#3": 0.51, "Si#2": 0.44}, "moves_for_a_longest_of_1": {"O#1": "-0.08 -0.07 0.15", "Si#2": "-0.48 -0.49 -0.63", "Si#3": "0.61 0.62 0.49"}, "changes_of_bonds_with_those_moves": {"O#1–Si#2": 0.94, "O#1–Si#3": 1.02}, "by_method_with_64_sites_and_one_k_point_cm⁻¹": {"r²SCAN": 607, "HSE06": 613, "PBEsol": 581, "RPBE": 580}, "methods'_range_as_%_of_their_mean": 5.6}], "light_atoms_in_r²SCAN": [{"atom": "O#1", "neighbours_Å": {"Si#2": 1.611, "Si#3": 1.623}, "angle_between_them_°": 171, "principal_axes": [{"axis": "-0.58 -0.58 -0.58", "force_constant_eV/Å²": 60.2, "own_wavenumber_cm⁻¹": 1012, "quartiles_cm⁻¹": [1120, 1120, 1120]}, {"axis": "-0.42 -0.40 0.81", "force_constant_eV/Å²": 1.63, "own_wavenumber_cm⁻¹": 167, "quartiles_cm⁻¹": [90, 120, 190]}, {"axis": "-0.70 0.71 -0.01", "force_constant_eV/Å²": 1.1, "own_wavenumber_cm⁻¹": 137, "quartiles_cm⁻¹": [50, 50, 180]}]}], "bonds_by_method_with_64_sites_and_one_k_point_Å": {"mean from O#1 to Si#2 and Si#3": {"r²SCAN": 1.619, "HSE06": 1.616, "PBEsol": 1.631, "RPBE": 1.635}}, "host_crystal": {"primitive_cell_Å": ["0.0000 2.7221 -2.7221", "-2.7221 -2.7221 0.0000", "0.0000 2.7221 2.7221"], "supercell_matrices": {"216 sites": [[-3, -6, -3], [-3, 0, 3], [-3, 0, -3]], "64 sites": [[-2, -4, -2], [-2, 0, 2], [-2, 0, -2]]}}, "run_times": ["r²SCAN relaxation, force constants and local modes, in VASP, in the main cell (217 atoms): 6,705 s on 32 vCPUs (AMD EPYC).", "r²SCAN relaxation and displacements, in VASP, in the small cell (65 atoms): 893 s on 16 vCPUs (AMD EPYC).", "HSE06 relaxation and displacements, in VASP, in the small cell (65 atoms): 815 s on 32 vCPUs (AMD EPYC).", "PBEsol relaxation and displacements, in VASP, in the small cell (65 atoms): 288 s on 16 vCPUs (AMD EPYC).", "RPBE relaxation and displacements, in VASP, in the small cell (65 atoms): 315 s on 16 vCPUs (AMD EPYC).", "r²SCAN single point at another spin, in VASP, in the small cell (65 atoms): 132 s on 16 vCPUs (AMD EPYC)."]}